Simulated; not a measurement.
{"reaction": "WO2Cl2 + AlH3 → WH(O)2Cl + AlH2Cl", "what": "Exchange of ligands in the gas: Cl on W changes places with H on the Al of AlH3.", "about": "One reaction of two uncharged molecules in the gas. The first is a precursor for atomic layer or chemical vapour deposition, a fragment of one or the product of its earlier exchanges, and the other a co-reactant, etchant, by-product or radical that it may meet. Such reactions run where doses overlap, and are only analogues of those on a surface. The reaction was listed by rule, so the same pair may react faster in another way, and its molecules may never have been made. Each is taken as a monomer, though some, such as BH3 and many of Al's, dimerise. Formulas show which atoms are joined, and no multiple bonds.", "method": {"program": "PySCF 2.15.1, in Gaussian basis sets with density fitting. Elements beyond Kr have scalar-relativistic core potentials, and lighter ones no relativity.", "search": "The learned potential OrbMol-v2 searched each molecule's shapes, conformers and spins. It sought the path from random guesses with the bonds half made, and by drawing the free molecules together, and followed each saddle down on both sides. Isomers of one complex are taken to interconvert freely.", "structures": "The lowest few forms of each molecule and the lowest path's saddles were relaxed in ωB97X-D3(BJ), in def2-TZVP with def2-SVP on C and H. So were that path's intermediates, and the reactants' complex and the deepest one where the potential binds them by over 34 kJ/mol, in one whole spin. That functional also gave the harmonic vibrations (by finite differences), the dipoles, the Mayer bond orders and the Hirshfeld charges, whose free atoms are spherical, spin-restricted Hartree–Fock ones.", "energies": "Single points on those structures in def2-TZVPD, with no counterpoise correction. ωB97M-V is the main method, and each molecule has the spin that is lowest in it. Open shells are unrestricted, and so is a singlet saddle, pair's complex or molecule with a partly filled d shell, where ωB97X-D3(BJ) finds that lower. Those states were tested for stability only in that functional, from which the others start. The d⁰ molecules of Cr, Ru and Os were tested too, unless a doubt says otherwise, but are taken as open shells only where all four functionals prefer that by 8 kJ/mol or more, since exact exchange favours it. Other singlet molecules are restricted and untested. r²SCAN has no exact exchange, and usually puts barriers too low. Spin–orbit coupling is left out, but for the levels of free O, OH and halogen atoms, which are from separate first-order PBE0 runs in our DFT code.", "CCSD(T)": "On restricted Hartree–Fock orbitals with a frozen core, in def2-TZVPP, plus MP2's change on going to def2-QZVPP. It isn't extrapolated to a complete basis. Transition metals' outer s and p shells, and the d shells of Ga to Br and In to I, are correlated in these valence bases with no counterpoise correction, which overbinds their saddles and complexes (by up to 26 kJ/mol, or 39%, in a few tests in MP2).", "thermal_terms": "Ideal gases at 1 bar, of rigid rotors with unscaled harmonic vibrations, each in one conformer. The entropy of modes under about 100 cm⁻¹ is damped by Grimme's formula. All the methods share these terms.", "rates": "Transition-state theory from the free reactants over each saddle, with Eckart's tunnelling. That is in series with their meeting, as hard spheres 5 Å across, and with the products' parting, by detailed balance with such a meeting (or for a single product, with its falling apart at kT/h). They're forward rates, in the limit of high pressure, with any complex in a steady state. An error of 10 kJ/mol changes one eightfold at 300 °C. The shared entropies' error can be tenfold too, and isn't in the spread."}, "known_errors": ["Against measurements on small molecules, ωB97M-V missed three of our five marks. Its reaction enthalpies are off by 7 kJ/mol on average (8%) in 27 cases with no transition metal, which passed, and by 20 (24%) in 14 with one, which missed. Its 16 rates of abstraction are off threefold on average, which passed. Its 12 other rates are off twentyfold, and their changes between like cases by 106%, which missed. The worst are its only two of transition metals: Ti(NMe2)4 with NH3 is ten million times too slow, for no known reason, and Fe(CO)4 with H2, which changes spin, 20,000 times too fast. Its 20 activation energies are off by 7 kJ/mol (42%), which missed. In that order CCSD(T), which lacks that Ti case, is off by 6%, 16%, elevenfold, eightfold and 21%. Four more cases have no calculated rate. Nearly all the rates are of silanes and germanes, and none is of Mo, W, Ru, Rh or Ir, nor of an exchange between centres, a silylation, an addition to an oxo or a transfer of O.", "In 47 random cases with a rate, most of them small, a separate search from other random starts gave one over ten times higher in 1 (2%), by 300,000 times, and over ten times lower in 2.", "DFT refines only the potential's lowest saddle for a stage, unless that fails. "], "molecules": {"WO2Cl2": {"spin": "singlet", "reacting_bonds": ["W–Cl 2.25 Å, order 1.09"], "charges_e": ["W +0.78"], "dipole_D": 1.84, "symmetry_number": 2}, "AlH3": {"spin": "singlet", "reacting_bonds": ["Al–H 1.59 Å, order 0.95"], "charges_e": ["Al +0.49"], "dipole_D": 0.0, "symmetry_number": 6}, "WH(O)2Cl": {"spin": "singlet", "reacting_bonds": ["W–H 1.72 Å, order 0.97"], "charges_e": ["W +0.77"], "dipole_D": 2.14, "symmetry_number": 1}, "AlH2Cl": {"spin": "singlet", "reacting_bonds": ["Al–Cl 2.10 Å, order 1.18"], "charges_e": ["Al +0.52"], "dipole_D": 1.3, "symmetry_number": 2}}, "reaction_enthalpy_at_298_K_kJ_mol": {"ωB97M-V": -40.7, "PW6B95-D3(BJ)": -33.3, "PBE0-D3(BJ)": -32.5, "r²SCAN-D4": -28.9, "CCSD(T)": -37.3, "range": "11.8 kJ/mol, 34% of their mean size", "signs": "agree"}, "of_which_zero_point_kJ_mol": 5.0, "reaction_entropy_at_298_K_J_mol_K": 22.9, "ωB97M-V_reaction_free_energy_at_1_bar_kJ_mol": {"100 °C": -49.3, "200 °C": -51.6, "300 °C": -53.9, "400 °C": -56.2}, "paths": [{"whole_spin": "singlet", "tries": 64, "path": "The lowest found. A lower one may exist.", "stages": [{"no_barrier": "On the potential the free reactants can fall together into an intermediate with both the old and the new bonds with no barrier. ωB97X-D3(BJ) single points at 19 places on that approach, from +0 to -127 kJ/mol over those molecules in their lowest spins, show none over 4 kJ/mol, though one between two of them wouldn't show, and that functional and basis tend to bind more than ωB97M-V does."}, {"saddle_between": "an intermediate with both the old and the new bonds and the products' complex, by descents in DFT", "imaginary_mode_cm-1": "116i", "enthalpy_over_the_free_reactants_at_298_K_kJ_mol": {"ωB97M-V": -81.1, "PW6B95-D3(BJ)": -87.0, "PBE0-D3(BJ)": -86.5, "r²SCAN-D4": -84.9, "CCSD(T)": -85.7, "range": "5.9 kJ/mol, 7% of their mean size", "signs": "agree"}, "of_which_zero_point_kJ_mol": 12.9, "entropy_at_298_K_J_mol_K": -153.2, "parting": ["W–Cl 2.62 Å, order 0.39", "Al–H 1.75 Å, order 0.41"], "forming": ["W–H 1.82 Å, order 0.51", "Al–Cl 2.22 Å, order 0.80"], "other_bonds_between_the_two": ["W–Al 2.90 Å, order 0.25"], "charge_on_the_first_reactants_atoms_e": -0.08, "structure_Å": "W 0.00 0.00 0.00; Cl -1.63 1.89 0.77; Cl -1.12 0.23 -1.97; O 1.49 0.77 -0.15; O 0.33 -1.66 0.05; Al -1.66 0.33 2.35; H -2.39 -0.89 1.67; H -0.02 0.00 1.82; H -1.58 0.82 3.84"}], "lowest_complexes_found": [{"what": "the products' complex", "enthalpy_over_the_free_reactants_at_298_K_kJ_mol": {"ωB97M-V": -157.7, "PW6B95-D3(BJ)": -155.6, "PBE0-D3(BJ)": -152.8, "r²SCAN-D4": -151.4, "range": "6.3 kJ/mol, 4% of their mean size", "signs": "agree"}, "entropy_at_298_K_J_mol_K": -147.9, "parting": ["W–Cl 2.63 Å, order 0.45", "Al–H 3.72 Å, order 0.00"], "forming": ["W–H 1.70 Å, order 0.97", "Al–Cl 2.28 Å, order 0.66"], "other_bonds_between_the_two": ["O–Al 1.87 Å, order 0.65"], "charge_on_the_first_reactants_atoms_e": -0.02}, {"what": "the reactants' complex", "enthalpy_over_the_free_reactants_at_298_K_kJ_mol": {"ωB97M-V": -136.2, "PW6B95-D3(BJ)": -141.4, "PBE0-D3(BJ)": -141.9, "r²SCAN-D4": -143.3, "range": "7.1 kJ/mol, 5% of their mean size", "signs": "agree"}, "entropy_at_298_K_J_mol_K": -147.1, "parting": ["W–Cl 2.29 Å, order 1.10", "Al–H 1.83 Å, order 0.30"], "forming": ["W–H 1.82 Å, order 0.61", "Al–Cl 4.14 Å, order 0.00"], "other_bonds_between_the_two": ["W–Al 2.82 Å, order 0.23", "O–Al 1.81 Å, order 0.75"], "charge_on_the_first_reactants_atoms_e": -0.09}, {"what": "an intermediate with both the old and the new bonds", "enthalpy_over_the_free_reactants_at_298_K_kJ_mol": {"ωB97M-V": -92.6, "PW6B95-D3(BJ)": -97.0, "PBE0-D3(BJ)": -98.2, "r²SCAN-D4": -96.1, "range": "5.6 kJ/mol, 6% of their mean size", "signs": "agree"}, "entropy_at_298_K_J_mol_K": -143.8, "parting": ["W–Cl 2.52 Å, order 0.49", "Al–H 1.72 Å, order 0.42"], "forming": ["W–H 1.83 Å, order 0.48", "Al–Cl 2.25 Å, order 0.71"], "other_bonds_between_the_two": ["W–Al 3.07 Å, order 0.20"], "charge_on_the_first_reactants_atoms_e": -0.04}]}], "rates": {"°C": [100, 200, 300, 400], "log10_rate_constant_cm3_per_molecule_and_s": {"ωB97M-V": [-9.4, -9.3, -9.3, -9.3], "PW6B95-D3(BJ)": [-9.4, -9.3, -9.3, -9.2], "PBE0-D3(BJ)": [-9.4, -9.3, -9.3, -9.3], "r²SCAN-D4": [-9.4, -9.3, -9.3, -9.3], "CCSD(T)": [-9.4, -9.3, -9.3, -9.3], "range": [0.0, 0.0, 0.0, 0.1]}, "ωB97M-V_log10_chance_per_collision": [0.0, 0.0, 0.0, 0.0], "ωB97M-V_limited_at_300_°C_by": "the reactants' meeting, so this is only a ceiling, and the need to line up can make the real rate far lower", "ωB97M-V_tunnelling_factor_at_the_highest_saddle": [1.0, 1.0, 1.0, 1.0]}, "doubts": ["Some of these results are doubtful; see the notes after them."], "notes_on_the_results": {"doubts": ["Its highest saddle lies below the free reactants in electronic energy, where transition-state theory overstates the rate."]}, "run_times": ["search over shapes, conformers and spins, with the learned potential OrbMol-v2, 4 runs (4 to 5 atoms): 13 to 21 s each on 4 vCPUs (AMD EPYC, Intel Xeon).", "ωB97X-D3(BJ) relaxations and vibrations, and single points in four functionals, in PySCF, 2 runs (5 atoms): 89 to 180 s each on 8 vCPUs (AMD EPYC, Intel Xeon).", "ωB97X-D3(BJ) relaxations and vibrations, and single points in four functionals, in PySCF, 2 runs (4 atoms): 15 to 25 s each on 4 vCPUs (AMD EPYC).", "search for a reaction's path, with the learned potential OrbMol-v2 (9 atoms): 92 s on 16 vCPUs (Intel Xeon).", "ωB97X-D3(BJ) single points along a path, in PySCF (9 atoms): 276 s on 8 vCPUs (AMD EPYC).", "ωB97X-D3(BJ) saddle search and vibrations, and single points in four functionals, in PySCF (9 atoms): 874 s on 8 vCPUs (AMD EPYC).", "ωB97X-D3(BJ) relaxation of a complex, its vibrations, and single points in four functionals, in PySCF, 3 runs (9 atoms): 509 to 648 s each on 8 vCPUs (AMD EPYC).", "CCSD(T) in a triple-zeta basis, and MP2 in that and a quadruple-zeta one, in PySCF (9 atoms): 711 s on 16 vCPUs (AMD EPYC).", "CCSD(T) in a triple-zeta basis, and MP2 in that and a quadruple-zeta one, in PySCF, 2 runs (5 atoms): 80 to 248 s each on 8 vCPUs (AMD EPYC).", "CCSD(T) in a triple-zeta basis, and MP2 in that and a quadruple-zeta one, in PySCF, 2 runs (4 atoms): 7 to 17 s each on 4 vCPUs (AMD EPYC)."]}